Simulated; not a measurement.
{"property": "binding of a point defect to a dislocation", "host": "Au", "host_structure": "fcc", "dislocation": "1/2⟨110⟩ 60° dislocation", "burgers_vector": "1/2⟨110⟩, 2.89 Å long", "line": "⟨110⟩", "glide_plane": "{111}", "defect": "Sc in place of Au", "series": ["Substitutes for Au, and its vacancy, at the 1/2⟨110⟩ 60° dislocation in Au, by defect", "Sc in place of Au at the dislocations of Au, by dislocation", "Substitutional Sc at the 1/2⟨110⟩ 60° dislocation in fcc elements, by host"], "definition": "The defect's energy in the perfect crystal less that at its best place found at the core, each over the same cell without it, so that a positive value means attraction. The defect is defined by the atoms added and removed, and may take any shape.", "cell": "A periodic cell of 630 atoms, 8.7 Å long along the line, has two straight dislocations of opposite sign. Each lies 22 Å from the nearest other, and the cell was strained to cancel its mean normal stresses across the line, which leaves shear stresses of up to 0.6 GPa. Like dislocations repeat every 44 Å on a glide plane, which makes a split or spread core narrower than a lone one. One dislocation takes the defect.", "method": "Plane-wave PAW DFT in our DFT code, at 0 K, with no vibrations or spin–orbit coupling. Every run has a cutoff of 330 eV (the middle of its fade, and below the program's default for many elements), with our DFT code's larger frozen core for Au, and Gaussian smearing of 0.25 eV. PBEsol relaxed the structures, at its own lattice. The values in r²SCAN and RPBE are single points on those, scaled to each one's own volume. Each supercell's energy follows our DFT code's search for lower electronic states, magnetic ones included. The reference is a perfect supercell of 243 atoms with the same length along the line. Forces are under 0.02 eV/Å, with the atoms over 12 Å across the line from the defect held, on a 1×1×2 k-mesh that is shifted by a quarter step. Half-shifted meshes of 2×2×7 and 3×3×7 in the two cells, run from the same moments with no new search, change PBEsol's binding by -0.07 eV, which is added to each method's value. They also decide between places within 0.08 eV.", "search": "At the core the learned potential PET-MAD made 41 relaxations, from unlike sites and from random leaps. DFT relaxed 6 structures: the lowest of those and some sites picked for their strain or bonding. The perfect crystal was searched likewise, with 1 in DFT.", "known_errors": "This kind of calculation narrowly missed its check against measurements. r²SCAN gave 9 of 13 bindings within a factor of 1.5 (median error 18%), while H in Al, N in Fe, O in Ta and Ag in Al were 36 to 70% too weak. Differences between like cases had 13 of 16 signs right, but a median error of 53%, where 50% was allowed. That covers only the hosts Al, Fe, Ni, Cu, Ag, Ta and W. In a test with embedded-atom potentials, this cell bound a vacancy 15% more strongly in Al and 26% more strongly in Cu than a cell over twice as wide. In 5 DFT repeats, a line at least half as long again changed the binding by 0.015 eV (3%) on average. In 11 random cases, a search twice as wide and from another seed changed none by over 0.03 eV (3%). On nine bindings in Al, Cu, Mo and W, eight of them in smaller cells, r²SCAN in VASP differed by 0.012 eV (2%) on average, and by at most 0.035 eV (9%). On 27 in Al, Nb and Ta it differed by 0.029 eV (4%) on average, and most for Fe, whose moments differed too: by 0.12 eV (14%) in Ta, and by 0.23 eV in Nb, where our DFT code found no binding. In 58 tests of r²SCAN, PBEsol and RPBE on small cells, these settings gave forces within 0.5% of those at 600 eV with the default cores.", "binding_energy_eV": {"PBEsol": 0.04, "r²SCAN": 0.01, "RPBE": -0.01}, "agreement": "At least one is within 0.03 eV of zero, so the sign is unsure. They span 0.05 eV, or 250% of their mean size.", "by_place": {"about": "PBEsol's binding at each unlike place that it relaxed, on the relaxations' mesh, plus the finer meshes' change of the best place's binding. So the other rows can be 0.1 eV off.", "columns": ["x from the core's middle (Å)", "y", "the clean site's volume (% over the crystal's)", "nearest atoms", "binding (eV)"], "rows": [[2.0, 2.1, 3.0, "12 Au at 2.82–2.99 Å", 0.04], [-0.6, 2.1, 3.7, "12 Au at 2.81–3.00 Å", 0.04], [-3.2, 2.1, 4.7, "13 Au at 2.80–3.47 Å", 0.03], [-15.5, 0.1, -0.1, "12 Au at 2.84–2.93 Å", -0.03, "between the dislocations"], [-5.8, -0.2, -1.2, "12 Au at 2.76–3.35 Å", -0.15], [-3.5, -0.3, -1.3, "12 Au at 2.77–3.34 Å", -0.17]]}, "structures_in_PBEsol": {"about": "Of the main states. Atoms are given in Å from the guest, with z along the line, and at the core y normal to {111}. The crystal's nearest neighbours are 2.89 Å apart. A Löwdin charge depends on its basis, and suits only a comparison of the two places.", "clean_core": {"atoms_unlike_the_crystal's_by_common_neighbour_analysis_in_2.89_ang_of_line": {"hcp": 7, "other": 5}}, "at_the_core": {"ang_from_the_core's_middle": 2.9, "side": "away from the extra half-plane (stretched)", "clean_site's_Voronoi_volume_percent_over_the_crystal's": 3.0, "nearest_atoms": "12 Au at 2.82–2.99 Å", "ang_off_its_site": 0.04, "host_atoms_that_moved_over_0.3_bonds": 0, "Lowdin_charge_e": 0.21, "moment_added_to_the_cell_muB": 0.0, "atoms": ["Sc 0.00 0.00 0.00", "Au -0.72 -2.37 1.35", "Au -0.94 2.30 -1.37", "Au -0.02 0.02 2.86", "Au 1.64 2.34 0.16", "Au 0.00 0.03 -2.88", "Au 1.69 -2.33 -0.18", "Au -0.95 2.30 1.50", "Au -0.71 -2.36 -1.54", "Au 2.60 0.07 -1.36", "Au -2.61 -0.02 1.41", "Au -2.60 -0.01 -1.47", "Au 2.58 0.06 1.52", "Au -3.11 -2.42 -0.06", "Au 1.65 2.34 -2.73", "Au 1.68 -2.34 2.72", "Au 1.65 2.34 3.06", "Au 1.69 -2.34 -3.07", "Au -3.56 2.27 0.04"]}, "in_the_perfect_crystal": {"nearest_atoms": "12 Au at 2.86–2.88 Å", "ang_off_its_site": 0.0, "host_atoms_that_moved_over_0.3_bonds": 0, "Lowdin_charge_e": 0.17, "moment_added_to_the_cell_muB": 0.0, "atoms": ["Sc 0.00 0.00 0.00", "Au -0.01 0.00 -2.86", "Au 0.01 0.01 2.86", "Au 2.49 0.00 -1.44", "Au -1.66 -2.34 0.00", "Au -2.49 0.00 1.44", "Au 0.83 -2.35 -1.44", "Au 1.66 2.35 0.00", "Au 0.83 -2.34 1.44", "Au -0.83 2.35 1.44", "Au 2.49 0.00 1.44", "Au -2.49 0.01 -1.44", "Au -0.83 2.35 -1.44", "Au -1.67 -2.35 -2.89", "Au -1.67 -2.35 2.90", "Au 3.34 -2.36 0.00", "Au 1.67 2.36 2.89", "Au 1.67 2.36 -2.89", "Au -3.34 2.36 0.00"]}}, "run_times": ["PBEsol relaxation of the host alone in the dipole's cell, with a search for lower electronic states, in our DFT code (630 atoms): 240 s on one H200.", "a search of a defect's sites and shapes, with the learned potential PET-MAD, 2 runs (243 to 630 atoms): 69 to 194 s each on 16 vCPUs (Intel Xeon).", "PBEsol relaxation of the defect in the dipole's cell, with a search for lower electronic states, in our DFT code, 6 runs (630 atoms): 186 to 201 s each on one H100.", "PBEsol single point of the host alone in the dipole's cell, on a finer mesh, in our DFT code (630 atoms): 78 s on one H200.", "PBEsol single point of the defect in the dipole's cell, on a finer mesh, in our DFT code, 3 runs (630 atoms): 162 to 222 s each on one H100.", "r²SCAN single point of the defect in the dipole's cell, with a search for lower electronic states, in our DFT code (630 atoms): 262 s on one H100.", "r²SCAN single point of the host alone in the dipole's cell, with a search for lower electronic states, in our DFT code (630 atoms): 214 s on one H100.", "RPBE single point of the defect in the dipole's cell, with a search for lower electronic states, in our DFT code (630 atoms): 171 s on one H100.", "RPBE single point of the host alone in the dipole's cell, with a search for lower electronic states, in our DFT code (630 atoms): 135 s on one H100.", "PBEsol relaxation of the host alone in the perfect supercell, with a search for lower electronic states, in our DFT code (243 atoms): 644 s on 16 vCPUs (AMD EPYC).", "PBEsol relaxation of the defect in the perfect supercell, with a search for lower electronic states, in our DFT code (243 atoms): 27 s on one H100.", "PBEsol single point of the host alone in the perfect supercell, on a finer mesh, in our DFT code (243 atoms): 26 s on one H100.", "PBEsol single point of the defect in the perfect supercell, on a finer mesh, in our DFT code (243 atoms): 32 s on one H100.", "r²SCAN single point of the defect in the perfect supercell, with a search for lower electronic states, in our DFT code (243 atoms): 42 s on one H100.", "r²SCAN single point of the host alone in the perfect supercell, with a search for lower electronic states, in our DFT code (243 atoms): 846 s on 16 vCPUs (AMD EPYC).", "RPBE single point of the defect in the perfect supercell, with a search for lower electronic states, in our DFT code (243 atoms): 25 s on one H100.", "RPBE single point of the host alone in the perfect supercell, with a search for lower electronic states, in our DFT code (243 atoms): 603 s on 16 vCPUs (AMD EPYC)."]}